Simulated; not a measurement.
{"formula": "MgIn2As2", "space_group": "P6_3/mmc", "property": "plasma frequency and Fermi velocity", "method": {"name": "r²SCAN", "program": "The DFT code and BoltzTraP2 26.3.1", "known_error": "In our tests on 28 metals, its plasma frequencies missed the measured ones by 13% in the median and were mostly too high, most of all in the magnets Fe and FeSn, at 1.7 and 2.6 times the measured."}, "notes": ["BoltzTraP2 interpolated the bands from 510 irreducible k-points. The sums over the Fermi surface are at 300 K, without spin–orbit coupling. The plasma frequency is Drude's, unscreened. All electrons are taken to have one mean free path λ, which isn't calculated. Correlations that make electrons heavier are left out."], "structure": {"cell": {"a": 4.067, "c": 17.339}, "sites": [["Mg", "2a", 0, 0, 0], ["In", "4f", "1/3", "2/3", 0.169], ["As", "4f", "1/3", "2/3", 0.593]], "relaxed_in": "r²SCAN", "starting_structure": "a guess, made by putting other elements into another crystal's structure, and relaxing or resizing it with learned potentials"}, "values": {"plasma_frequency_eV": 1.84, "rms_fermi_velocity_1e5_m_per_s": 6.65, "resistivity_times_mean_free_path_1e-16_ohm_m2": 100, "lowest_plasma_frequency_eV": 1.54, "highest_plasma_frequency_eV": 2.33, "resistivity_times_mean_free_path_along_best_axis_1e-16_ohm_m2": 62.8, "resistivity_times_mean_free_path_along_worst_axis_1e-16_ohm_m2": 143}, "ground_state": {"method": "r²SCAN", "program": "dft", "energy_above_hull_meV_per_atom": 62, "magnetic_order": "none"}, "notes_on_the_results": {"notes": ["The plasma frequency is 1.54 eV in the ab plane and 2.33 along c, with a root mean square of 1.84. On their own k-mesh, these sums have 0.073 states per eV and atom at the Fermi level.", "The resistivity times λ is 143 × 10⁻¹⁶ Ω m² in the ab plane and 62.8 along c, with a harmonic mean of 100."]}, "run_times": {"this_property": ["r²SCAN single point with band energies (10 atoms, 300 k-points, bands at 38 k-points): 14 s on 4 vCPUs (AMD EPYC).", "r²SCAN single point with band energies, 6 runs (10 atoms, 300 k-points): from 10 s (bands at 90 k-points) to 17 s (bands at 510 k-points) on 16 vCPUs (AMD EPYC), summing to 83 s.", "BoltzTraP2, band interpolation and Boltzmann transport, 4 runs (10 atoms): from 5 s (4 bands, 38 irreducible k-points) to 9 s (6 bands, 510 irreducible k-points) on 4 vCPUs (AMD EPYC), summing to 28 s.", "Together these used 25 vCPU-minutes."]}}